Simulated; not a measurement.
{"material": "Pm-3m TiRu(111) on Cm AlGa₃N₄(010) [wurtzite (11-20)]", "family": "metals on semiconductors and insulators", "design": {"substrate": "AlGa3N4", "film": "TiRu", "fit": 1}, "method": "One abrupt interface between two stoichiometric slabs in vacuum, at 0 K, with the film strained to the substrate. Indices are on the axes of each space group's standard setting. Each crystal was relaxed beforehand in r²SCAN+rVV10 in VASP. The learned potential PET-MAD ranked its faces and endings, and with D3 chose the arrangement, and but for magnetic metals and some other magnets set the film's thinning and inner displacements and each slab's far face, which DFT holds as they are. r²SCAN+rVV10 in our DFT code (PAW, 480 eV, dipole correction) relaxed up to 6 Å on each side of the interface, and the same atoms of each slab alone, for up to three pairs of endings. The values are those of the pair with the highest work of separation less the cost of its two cuts, which is the potential's less what the bare slabs gain in DFT. Band edges are those of the unstrained bulk crystals in HSE06, plus any spin–orbit shift from r²SCAN in VASP, lined up by the atoms' potentials in each slab's middle, and followed to the interface along any field there.", "check_against_measurements": {"summary": "The barriers were compared with published measurements on 249 pairs, whatever face was measured and with a pair's two barriers related by its measured gap, and were 0.45 eV off for electrons and 0.53 for holes (root mean square), with the largest misses on wide gaps. Their differences between two substrates under one metal beat predicting none, though for electrons only narrowly without the gaps of over 5 eV, but those between two metals on one substrate didn't: they were 0.44 eV off against 0.38, though 70% of those measured at 0.2 eV or more had the right sign. The works were compared with those of 62 pairs, mostly from liquid drops on ceramics or glass and then raised by 28% (the median by which the solid metals' calculated surface energies exceed their liquids' measured surface tensions), and were 0.76 J/m² too high on average, most of all on nitrides, SiC and diamond, and their differences were worse than predicting none (1.04 against 0.54 J/m²). The dipole is unchecked. Where two metals' barriers were calculated to differ by 0.65 eV or more, the measured difference was typically a third of that, so a ranking of metals is the calculation's, and may not hold in real contacts. The 25 electron barriers that were calculated at 0.6 eV or less, with 1.5 eV or more for holes, were 0.5 eV too low on average. About a fifth of the library was added after this comparison: most of its magnets, ordered alloys and semimetals, every crystal of over 24 atoms, and those with Pr, Nd or a noble gas. Eleven electron barriers with those metals, seven of them Cr's, were then 0.77 eV off, or 0.43 without Cr on BN, which was 2.2 eV too low. Three more were stopped unfinished.", "properties": {"electron barrier": {"bar": "missed, with an error in a change of substrate of 0.63 eV, against a bar of 0.40 and 1.31 for predicting no change", "least_change_taken_as_resolved": "0.65 eV"}, "hole barrier": {"bar": "missed, with an error in a change of substrate of 0.80 eV, against a bar of 0.40 and 1.71 for predicting no change", "least_change_taken_as_resolved": "0.8 eV"}}, "failed": {"a barrier's change between two metals on one substrate": "an error of 0.44 eV, against a bar of 0.40 and 0.38 for predicting no change", "work of separation": "an error in a change of 1.04 J/m², against a bar of 0.45 and 0.54 for predicting no change"}}, "known_limit": "Against measurements of liquid metals on crystals with a gap, this method's works of separation did worse than predicting no change. They are those of ideal, clean faces, and can be many times the measured ones, above all on diamond, SiC and nitrides. Our DFT code often warns that a k-mesh, which is shifted off Γ, lacks the crystal's symmetry. For 107 bulk crystals with that warning, the HSE06 gaps were within 0.1 eV of VASP's. Its effect on the slabs is untested.", "warnings": ["AlGa₃N₄ is a small ordered cell, which stands for a crystal whose mixed atoms are usually disordered. Its gap and band edges may differ from a random one's by a few tenths of an eV.", "Nothing tests whether the two crystals would react, or whether this interface could be grown. Other faces, endings or oxygen contents can give very different values."], "substrate": {"formula": "AlGa3N4", "space_group": "Cm", "lattice_lengths_A": [11.642, 3.161, 5.475], "face": "(010)", "cells_in_the_ending": 1, "outer_planes_before_relaxing": "AlGa₃N₄, AlGa₃N₄ at 1.6 Å", "hse06_gap_eV": 3.73, "r2scan_rvv10_gap_without_spin_orbit_coupling_eV": 2.87, "spin_orbit_coupling_included": true, "bare_ionisation_energy_eV": 6.68, "bare_electron_affinity_eV": 2.95}, "film": {"formula": "TiRu", "space_group": "Pm-3m", "lattice_lengths_A": [3.064, 3.064, 3.064], "face": "(111)", "cells_in_the_ending": 1, "outer_planes_before_relaxing": "Ti, Ru at 0.9 Å, Ti at 1.8 Å, Ru at 2.7 Å", "note": "The lattice lengths are the unstrained crystal's, and the bare levels the strained film's.", "bare_work_function_eV": 3.48}, "fit": "7 cells of TiRu(111) on 2 of AlGa₃N₄(010), with [12-3] along [001], in 112.5 Å² and 290 atoms; the film is strained by +3.5% and −4.5% in the plane and +1.0% along its normal", "values": {"electron_barrier_eV": 1.4, "hole_barrier_eV": 2.33, "work_of_separation_J_per_m2": 3.29, "shortest_distance_across_A": 1.9, "interface_dipole_eV": -0.88}, "standard_errors": {}, "definitions": {"electron_barrier_eV": "The substrate's conduction edge less the Fermi level.", "hole_barrier_eV": "The Fermi level less the substrate's valence edge.", "work_of_separation_J_per_m2": "The energy to part the interface into two relaxed slabs, with the film still strained.", "shortest_distance_across_A": "The shortest distance between an atom of the substrate and one of the film.", "interface_dipole_eV": "How far joining raises the film's levels against the substrate's, from where a common vacuum level puts them."}, "search": ["the learned potential PET-MAD, with D3's dispersion, relaxed 64 placings of 2 pairs of endings, and has a work of separation of 3.46 J/m² for this one", "AlGa₃N₄ ends, before relaxing and in one cell of its face, in AlGa₃N₄, AlGa₃N₄ at 1.6 Å", "TiRu ends, before relaxing and in one cell of its face, in Ti, Ru at 0.9 Å, Ti at 1.8 Å, Ru at 2.7 Å", "AlGa₃N₄'s indices are on its ordered cell's axes, and its (010) is the (11-20) face of its parent wurtzite"], "other_endings": ["in the same DFT with TiRu ending in Ru, Ti at 0.9 Å, Ru at 1.8 Å, Ti at 2.7 Å, which ranks 0.19 J/m² behind: electron barrier 1.54 eV, hole barrier 2.20 eV, dipole −0.26 eV and work of separation 3.10 J/m² (its joined cell's furthest atom, of N, moved 0.46 Å)"], "bonding": "shortest distance across 1.90 Å (Ti–N, the film's atom first); contacts within 1.17 times their covalent radii and 0.7 Å of both atoms' shortest: Ti–N 7.1 per nm² at 1.90–2.02 Å, Ru–N 0.9 per nm² at 2.41 Å, Ru–Ga 5.3 per nm² at 2.46–2.90 Å, Ti–Ga 2.7 per nm² at 2.54–3.28 Å, Ru–Al 1.8 per nm² at 2.67–2.94 Å", "structure": {"cell_A": [[-10.951, 0.0, 0.0], [-5.476, -10.274, 0.0], [0.0, 0.0, 44.8]], "symbols": "Ga Ga Ga Al N N N N Ga Ga Ga Al N N N N Ga Ga Ga Al N N N N Ga Ga Ga Al N N N N Ga Ga Ga Al N N N N Ga Ga Ga Al N N N N Ga Ga Ga Al N N N N Ga Ga Ga Al N N N N Ga Ga Ga Al N N N N Ga Ga Ga Al N N N N Ga Ga Ga Al N N N N Ga Ga Ga Al N N N N Ga Ga Ga Al N N N N Ga Ga Ga Al N N N N Ga Ga Ga Al N N N N Ga Ga Ga Al N N N N Ga Ga Ga Al N N N N Ga Ga Ga Al N N N N Ga Ga Ga Al N N N N Ga Ga Ga Al N N N N Ga Ga Ga Al N N N N Ga Ga Ga Al N N N N Ga Ga Ga Al N N N N Ga Ga Ga Al N N N N Ru Ti Ru Ti Ru Ti Ru Ti Ru Ti Ru Ti Ru Ti Ru Ti Ru Ti Ru Ti Ru Ti Ru Ti Ru Ti Ru Ti Ru Ti Ru Ti Ru Ti Ru Ti Ru Ti Ru Ti Ru Ti Ru Ti Ru Ti Ru Ti Ru Ti Ru Ti Ru Ti Ru Ti Ru Ti Ru Ti Ru Ti Ru Ti Ru Ti Ru Ti Ru Ti Ru Ti Ru Ti Ru Ti Ru Ti Ru Ti Ru Ti Ru Ti Ru Ti Ru Ti Ru Ti Ru Ti Ru Ti Ru Ti Ru Ti", "substrate_atoms": 192, "positions_from_the_learned_potential_A": [[-8.41, -5.25, 7.5], [-9.87, -7.83, 7.52], [-2.92, -0.1, 7.51], [-9.86, -2.66, 7.54], [-8.2, -7.06, 7.36], [-10.07, -9.63, 7.25], [-8.24, -1.91, 7.31], [-10.05, -4.42, 7.3], [-10.98, -10.27, 8.82], [-7.28, -2.55, 8.83], [-10.97, -5.12, 8.82], [-7.29, -7.69, 8.86], [-10.92, -1.95, 8.89], [-7.3, -4.49, 8.86], [-5.52, -7.07, 8.87], [-7.31, -9.58, 8.86], [-8.22, -5.14, 10.47], [-10.03, -7.69, 10.48], [-8.21, -10.26, 10.48], [-10.03, -2.56, 10.48], [-8.17, -7.1, 10.46], [-10.05, -9.64, 10.44], [-8.24, -1.94, 10.46], [-10.04, -4.46, 10.45], [-5.48, -0.0, 12.04], [-7.3, -2.56, 12.04], [-10.94, -5.12, 12.04], [-7.3, -7.69, 12.04], [-10.91, -1.96, 12.04], [-7.3, -4.5, 12.04], [-5.51, -7.07, 12.04], [-7.29, -9.58, 12.04], [-8.21, -5.14, 13.62], [-10.04, -7.69, 13.62], [-8.2, -10.25, 13.62], [-10.04, -2.55, 13.62], [-8.17, -7.1, 13.62], [-10.04, -9.64, 13.62], [-8.25, -1.93, 13.62], [-10.03, -4.45, 13.62], [-5.48, -0.0, 15.2], [-7.3, -2.56, 15.2], [-10.94, -5.12, 15.2], [-7.3, -7.69, 15.2], [-10.91, -1.96, 15.2], [-7.3, -4.5, 15.2], [-5.51, -7.07, 15.2], [-7.29, -9.58, 15.2], [-8.21, -5.14, 16.78], [-10.04, -7.69, 16.78], [-8.2, -10.25, 16.78], [-10.04, -2.55, 16.78], [-8.17, -7.1, 16.78], [-10.04, -9.64, 16.78], [-8.25, -1.93, 16.78], [-10.03, -4.45, 16.78], [-5.48, -0.0, 18.36], [-7.3, -2.56, 18.36], [-10.94, -5.12, 18.36], [-7.3, -7.69, 18.36], [-10.91, -1.96, 18.36], [-7.3, -4.5, 18.36], [-5.51, -7.07, 18.36], [-7.29, -9.58, 18.36], [-8.2, -5.13, 19.96], [-10.03, -7.69, 19.9], [-8.21, -10.26, 19.91], [-10.02, -2.56, 19.91], [-8.16, -7.09, 19.95], [-10.03, -9.62, 19.93], [-8.24, -1.94, 19.95], [-10.02, -4.46, 19.95], [-10.99, -10.25, 21.47], [-7.28, -2.57, 21.52], [-10.92, -5.13, 21.52], [-7.28, -7.71, 21.51], [-10.9, -1.96, 21.48], [-7.3, -4.51, 21.58], [-5.51, -7.07, 21.6], [-7.29, -9.6, 21.49], [-8.15, -5.2, 23.2], [-10.01, -7.73, 22.97], [-2.75, -0.05, 23.0], [-9.99, -2.6, 22.99], [-8.16, -7.17, 23.11], [-10.05, -9.67, 23.07], [-8.24, -1.92, 23.09], [-9.97, -4.49, 23.12], [-10.91, -10.0, 24.78], [-7.53, -2.49, 24.81], [-10.82, -5.14, 24.74], [-7.39, -7.96, 24.63], [-10.81, -2.0, 24.53], [-7.33, -4.58, 24.87], [-5.68, -7.27, 24.94], [-7.25, -9.8, 24.54], [-2.94, -5.25, 7.5], [-4.39, -7.83, 7.52], [-8.39, -0.1, 7.51], [-4.38, -2.66, 7.54], [-13.67, -7.06, 7.36], [-15.55, -9.63, 7.25], [-2.76, -1.91, 7.31], [-4.57, -4.42, 7.3], [-5.5, -10.27, 8.82], [-1.81, -2.55, 8.83], [-5.49, -5.12, 8.82], [-12.76, -7.69, 8.86], [-5.44, -1.95, 8.89], [-12.78, -4.49, 8.86], [-10.99, -7.07, 8.87], [-12.78, -9.58, 8.86], [-2.75, -5.14, 10.47], [-4.56, -7.69, 10.48], [-13.69, -10.26, 10.48], [-4.55, -2.56, 10.48], [-13.64, -7.1, 10.46], [-15.53, -9.64, 10.44], [-2.76, -1.94, 10.46], [-4.57, -4.46, 10.45], [-10.95, -0.0, 12.04], [-1.82, -2.56, 12.04], [-5.47, -5.12, 12.04], [-12.77, -7.69, 12.04], [-5.43, -1.96, 12.04], [-12.78, -4.5, 12.04], [-10.99, -7.07, 12.04], [-12.77, -9.58, 12.04], [-13.69, -5.14, 13.62], [-4.56, -7.69, 13.62], [-13.68, -10.25, 13.62], [-4.56, -2.55, 13.62], [-13.65, -7.1, 13.62], [-15.51, -9.64, 13.62], [-2.77, -1.93, 13.62], [-4.56, -4.45, 13.62], [-10.95, -0.0, 15.2], [-1.82, -2.56, 15.2], [-5.47, -5.12, 15.2], [-12.77, -7.69, 15.2], [-5.43, -1.96, 15.2], [-12.78, -4.5, 15.2], [-10.99, -7.07, 15.2], [-12.77, -9.58, 15.2], [-13.69, -5.14, 16.78], [-4.56, -7.69, 16.78], [-13.68, -10.25, 16.78], [-4.56, -2.55, 16.78], [-13.65, -7.1, 16.78], [-15.51, -9.64, 16.78], [-2.77, -1.93, 16.78], [-4.56, -4.45, 16.78], [-10.95, -0.0, 18.36], [-1.82, -2.56, 18.36], [-5.47, -5.12, 18.36], [-12.77, -7.69, 18.36], [-5.43, -1.96, 18.36], [-12.78, -4.5, 18.36], [-10.99, -7.07, 18.36], [-12.77, -9.58, 18.36], [-2.74, -5.14, 19.92], [-4.57, -7.68, 19.96], [-13.69, -10.25, 19.92], [-4.56, -2.56, 19.9], [-13.67, -7.09, 19.93], [-15.52, -9.63, 19.96], [-2.77, -1.94, 19.94], [-4.56, -4.46, 19.96], [-16.42, -10.27, 21.54], [-1.79, -2.57, 21.48], [-5.48, -5.12, 21.55], [-12.81, -7.67, 21.51], [-5.45, -1.92, 21.43], [-12.75, -4.5, 21.48], [-11.01, -7.08, 21.47], [-12.8, -9.57, 21.5], [-2.76, -5.09, 23.03], [-4.63, -7.65, 23.25], [-13.68, -10.24, 23.07], [-4.54, -2.43, 22.95], [-13.74, -7.02, 23.08], [-15.51, -9.61, 23.15], [-2.74, -1.96, 23.09], [-4.53, -4.32, 23.06], [-10.82, -0.04, 24.77], [-1.73, -2.54, 24.67], [-5.21, -4.12, 24.83], [-12.76, -7.51, 24.6], [-5.57, -2.01, 24.49], [-12.71, -4.51, 24.55], [-10.96, -7.08, 24.47], [-12.8, -9.41, 24.57], [-5.49, -8.65, 37.55], [-14.12, -9.12, 36.93], [-10.23, -0.78, 35.97], [-5.54, -8.61, 35.19], [-14.17, -9.08, 34.24], [-10.28, -0.75, 33.38], [-5.61, -8.56, 32.47], [-14.21, -9.05, 31.58], [-10.34, -0.71, 30.69], [-5.66, -8.52, 29.78], [-14.28, -9.07, 28.92], [-10.41, -0.62, 28.0], [-5.67, -8.52, 27.0], [-13.94, -9.38, 26.16], [-11.75, -2.78, 37.55], [-9.42, -3.25, 36.93], [-11.01, -5.19, 35.97], [-11.8, -2.74, 35.19], [-9.48, -3.21, 34.24], [-11.06, -5.16, 33.38], [-11.87, -2.69, 32.47], [-9.52, -3.18, 31.58], [-11.1, -5.12, 30.7], [-11.9, -2.67, 29.85], [-9.6, -3.13, 28.93], [-11.15, -5.06, 28.01], [-12.03, -2.57, 27.32], [-10.02, -2.77, 26.18], [-9.4, -10.11, 37.55], [-1.6, -0.31, 36.93], [-3.19, -2.25, 35.97], [-9.45, -10.08, 35.19], [-1.66, -0.28, 34.24], [-3.24, -2.22, 33.38], [-9.52, -10.03, 32.47], [-1.7, -0.25, 31.58], [-3.28, -2.18, 30.71], [-9.55, -9.97, 29.83], [-1.77, -0.13, 28.95], [-3.33, -2.2, 28.11], [-9.69, -9.93, 27.17], [-2.09, -0.11, 26.34], [-4.71, -4.24, 37.55], [-13.34, -4.72, 36.93], [-3.98, -6.66, 35.97], [-4.76, -4.21, 35.19], [-13.39, -4.68, 34.24], [-4.02, -6.63, 33.38], [-4.83, -4.16, 32.47], [-2.48, -4.65, 31.58], [-4.09, -6.61, 30.67], [-4.88, -4.17, 29.84], [-2.54, -4.64, 29.01], [-4.1, -6.64, 27.96], [-4.86, -4.16, 27.26], [-13.44, -4.69, 26.31], [-7.84, -1.31, 37.55], [-5.51, -1.78, 36.93], [-7.1, -3.72, 35.97], [-7.89, -1.27, 35.19], [-5.57, -1.74, 34.24], [-7.15, -3.69, 33.38], [-7.96, -1.23, 32.47], [-5.61, -1.71, 31.58], [-7.21, -3.67, 30.67], [-8.02, -1.22, 29.82], [-5.66, -1.7, 29.0], [-7.28, -3.63, 27.97], [-8.02, -1.26, 27.19], [-5.5, -1.81, 26.39], [-8.62, -5.71, 37.55], [-6.3, -6.18, 36.93], [-7.89, -8.12, 35.97], [-8.67, -5.67, 35.19], [-6.35, -6.15, 34.24], [-7.93, -8.09, 33.38], [-8.74, -5.63, 32.47], [-6.39, -6.12, 31.58], [-7.98, -8.04, 30.69], [-8.78, -5.59, 29.76], [-6.48, -6.09, 28.85], [-8.01, -7.95, 27.91], [-8.89, -5.48, 26.97], [-6.44, -5.93, 26.1], [-12.53, -7.18, 37.55], [-10.21, -7.65, 36.93], [-11.8, -9.59, 35.97], [-12.58, -7.14, 35.19], [-10.26, -7.61, 34.24], [-11.84, -9.56, 33.38], [-12.65, -7.1, 32.47], [-10.3, -7.59, 31.58], [-11.89, -9.52, 30.69], [-12.69, -7.06, 29.82], [-10.33, -7.5, 28.95], [-11.91, -9.54, 28.07], [-12.76, -7.08, 27.24], [-10.5, -7.43, 26.29]], "relaxed_positions_A": [[-8.41, -5.25, 7.5], [-9.87, -7.83, 7.52], [-2.92, -0.1, 7.51], [-9.86, -2.66, 7.54], [-8.2, -7.06, 7.36], [-10.07, -9.63, 7.25], [-8.24, -1.91, 7.31], [-10.05, -4.42, 7.3], [-10.98, -10.27, 8.82], [-7.28, -2.55, 8.83], [-10.97, -5.12, 8.82], [-7.29, -7.69, 8.86], [-10.92, -1.95, 8.89], [-7.3, -4.49, 8.86], [-5.52, -7.07, 8.87], [-7.31, -9.58, 8.86], [-8.22, -5.14, 10.47], [-10.03, -7.69, 10.48], [-8.21, -10.26, 10.48], [-10.03, -2.56, 10.48], [-8.17, -7.1, 10.46], [-10.05, -9.64, 10.44], [-8.24, -1.94, 10.46], [-10.04, -4.46, 10.45], [-5.48, -0.0, 12.04], [-7.3, -2.56, 12.04], [-10.94, -5.12, 12.04], [-7.3, -7.69, 12.04], [-10.91, -1.96, 12.04], [-7.3, -4.5, 12.04], [-5.51, -7.07, 12.04], [-7.29, -9.58, 12.04], [-8.21, -5.14, 13.62], [-10.04, -7.69, 13.62], [-8.2, -10.25, 13.62], [-10.04, -2.55, 13.62], [-8.17, -7.1, 13.62], [-10.04, -9.64, 13.62], [-8.25, -1.93, 13.62], [-10.03, -4.45, 13.62], [-5.48, -0.0, 15.2], [-7.3, -2.56, 15.2], [-10.94, -5.12, 15.2], [-7.3, -7.69, 15.2], [-10.91, -1.96, 15.2], [-7.3, -4.5, 15.2], [-5.51, -7.07, 15.2], [-7.29, -9.58, 15.2], [-8.21, -5.14, 16.78], [-10.04, -7.69, 16.78], [-8.2, -10.25, 16.78], [-10.04, -2.55, 16.78], [-8.17, -7.1, 16.78], [-10.04, -9.64, 16.78], [-8.25, -1.93, 16.78], [-10.03, -4.45, 16.78], [-5.48, -0.0, 18.36], [-7.3, -2.56, 18.36], [-10.94, -5.12, 18.36], [-7.3, -7.69, 18.36], [-10.91, -1.96, 18.36], [-7.3, -4.5, 18.36], [-5.51, -7.07, 18.36], [-7.29, -9.58, 18.36], [-8.2, -5.14, 19.96], [-10.03, -7.69, 19.92], [-8.21, -10.26, 19.92], [-10.02, -2.56, 19.92], [-8.17, -7.1, 19.95], [-10.03, -9.63, 19.93], [-8.24, -1.93, 19.94], [-10.02, -4.46, 19.94], [-10.99, -10.25, 21.49], [-7.28, -2.56, 21.52], [-10.92, -5.14, 21.53], [-7.28, -7.71, 21.52], [-10.9, -1.97, 21.48], [-7.3, -4.51, 21.56], [-5.51, -7.06, 21.59], [-7.29, -9.6, 21.49], [-8.14, -5.2, 23.18], [-10.01, -7.73, 22.98], [-2.76, -0.05, 23.02], [-9.97, -2.61, 22.99], [-8.17, -7.17, 23.11], [-10.06, -9.67, 23.08], [-8.23, -1.92, 23.07], [-9.96, -4.5, 23.11], [-10.92, -9.97, 24.81], [-7.55, -2.49, 24.81], [-10.79, -5.13, 24.8], [-7.44, -7.95, 24.68], [-10.79, -2.01, 24.52], [-7.25, -4.55, 24.78], [-5.72, -7.22, 24.94], [-7.27, -9.79, 24.55], [-2.94, -5.25, 7.5], [-4.39, -7.83, 7.52], [-8.39, -0.1, 7.51], [-4.38, -2.66, 7.54], [-13.67, -7.06, 7.36], [-15.55, -9.63, 7.25], [-2.76, -1.91, 7.31], [-4.57, -4.42, 7.3], [-5.5, -10.27, 8.82], [-1.81, -2.55, 8.83], [-5.49, -5.12, 8.82], [-12.76, -7.69, 8.86], [-5.44, -1.95, 8.89], [-12.78, -4.49, 8.86], [-10.99, -7.07, 8.87], [-12.78, -9.58, 8.86], [-2.75, -5.14, 10.47], [-4.56, -7.69, 10.48], [-13.69, -10.26, 10.48], [-4.55, -2.56, 10.48], [-13.64, -7.1, 10.46], [-15.53, -9.64, 10.44], [-2.76, -1.94, 10.46], [-4.57, -4.46, 10.45], [-10.95, -0.0, 12.04], [-1.82, -2.56, 12.04], [-5.47, -5.12, 12.04], [-12.77, -7.69, 12.04], [-5.43, -1.96, 12.04], [-12.78, -4.5, 12.04], [-10.99, -7.07, 12.04], [-12.77, -9.58, 12.04], [-13.69, -5.14, 13.62], [-4.56, -7.69, 13.62], [-13.68, -10.25, 13.62], [-4.56, -2.55, 13.62], [-13.65, -7.1, 13.62], [-15.51, -9.64, 13.62], [-2.77, -1.93, 13.62], [-4.56, -4.45, 13.62], [-10.95, -0.0, 15.2], [-1.82, -2.56, 15.2], [-5.47, -5.12, 15.2], [-12.77, -7.69, 15.2], [-5.43, -1.96, 15.2], [-12.78, -4.5, 15.2], [-10.99, -7.07, 15.2], [-12.77, -9.58, 15.2], [-13.69, -5.14, 16.78], [-4.56, -7.69, 16.78], [-13.68, -10.25, 16.78], [-4.56, -2.55, 16.78], [-13.65, -7.1, 16.78], [-15.51, -9.64, 16.78], [-2.77, -1.93, 16.78], [-4.56, -4.45, 16.78], [-10.95, -0.0, 18.36], [-1.82, -2.56, 18.36], [-5.47, -5.12, 18.36], [-12.77, -7.69, 18.36], [-5.43, -1.96, 18.36], [-12.78, -4.5, 18.36], [-10.99, -7.07, 18.36], [-12.77, -9.58, 18.36], [-2.74, -5.14, 19.93], [-4.58, -7.69, 19.97], [-13.7, -10.25, 19.93], [-4.55, -2.56, 19.91], [-13.67, -7.09, 19.93], [-15.53, -9.63, 19.96], [-2.77, -1.94, 19.94], [-4.56, -4.46, 19.95], [-16.42, -10.28, 21.56], [-1.79, -2.57, 21.51], [-5.47, -5.11, 21.56], [-12.82, -7.67, 21.52], [-5.44, -1.92, 21.43], [-12.74, -4.5, 21.48], [-11.01, -7.08, 21.47], [-12.8, -9.57, 21.51], [-2.76, -5.08, 23.04], [-4.65, -7.65, 23.27], [-13.69, -10.24, 23.09], [-4.53, -2.42, 22.97], [-13.75, -7.02, 23.08], [-15.52, -9.61, 23.15], [-2.73, -1.96, 23.11], [-4.52, -4.31, 23.05], [-10.8, -0.04, 24.8], [-1.73, -2.53, 24.74], [-5.2, -4.13, 24.83], [-12.78, -7.47, 24.63], [-5.56, -1.97, 24.49], [-12.71, -4.52, 24.56], [-10.96, -7.09, 24.48], [-12.84, -9.39, 24.59], [-5.57, -8.62, 37.56], [-14.2, -9.09, 36.94], [-10.31, -0.76, 35.98], [-5.62, -8.58, 35.21], [-14.25, -9.06, 34.26], [-10.35, -0.73, 33.4], [-5.69, -8.54, 32.49], [-14.29, -9.03, 31.6], [-10.41, -0.68, 30.71], [-5.72, -8.5, 29.8], [-14.33, -9.05, 28.92], [-10.46, -0.59, 28.02], [-5.72, -8.48, 27.0], [-13.97, -9.34, 26.17], [-11.82, -2.75, 37.56], [-9.5, -3.22, 36.94], [-11.09, -5.16, 35.98], [-11.88, -2.71, 35.21], [-9.56, -3.18, 34.26], [-11.14, -5.13, 33.4], [-11.95, -2.67, 32.49], [-9.6, -3.15, 31.6], [-11.17, -5.1, 30.72], [-11.96, -2.64, 29.87], [-9.67, -3.11, 28.94], [-11.19, -5.05, 28.03], [-12.1, -2.57, 27.33], [-10.03, -2.72, 26.18], [-9.48, -10.09, 37.56], [-1.68, -0.29, 36.94], [-3.27, -2.22, 35.98], [-9.53, -10.05, 35.21], [-1.73, -0.25, 34.26], [-3.31, -2.2, 33.4], [-9.6, -10.0, 32.49], [-1.78, -0.22, 31.6], [-3.35, -2.16, 30.74], [-9.61, -9.95, 29.85], [-1.83, -0.12, 28.97], [-3.38, -2.18, 28.12], [-9.72, -9.92, 27.19], [-2.08, -0.08, 26.35], [-4.78, -4.22, 37.56], [-13.41, -4.69, 36.94], [-4.05, -6.63, 35.98], [-4.84, -4.18, 35.21], [-13.47, -4.65, 34.26], [-4.1, -6.6, 33.4], [-4.91, -4.13, 32.49], [-2.56, -4.62, 31.6], [-4.15, -6.59, 30.69], [-4.94, -4.15, 29.86], [-2.6, -4.64, 29.01], [-4.16, -6.62, 27.97], [-4.91, -4.14, 27.28], [-13.46, -4.69, 26.32], [-7.91, -1.28, 37.56], [-5.59, -1.75, 36.94], [-7.18, -3.69, 35.98], [-7.97, -1.24, 35.21], [-5.65, -1.72, 34.26], [-7.23, -3.66, 33.4], [-8.03, -1.2, 32.49], [-5.69, -1.69, 31.6], [-7.28, -3.64, 30.7], [-8.08, -1.19, 29.84], [-5.72, -1.69, 29.0], [-7.34, -3.6, 28.02], [-8.07, -1.25, 27.21], [-5.53, -1.8, 26.38], [-8.7, -5.68, 37.56], [-6.37, -6.16, 36.94], [-7.96, -8.1, 35.98], [-8.75, -5.65, 35.21], [-6.43, -6.12, 34.26], [-8.01, -8.07, 33.4], [-8.82, -5.6, 32.49], [-6.47, -6.09, 31.6], [-8.04, -8.01, 30.7], [-8.84, -5.57, 29.79], [-6.52, -6.06, 28.87], [-8.05, -7.93, 27.94], [-8.95, -5.48, 27.02], [-6.51, -5.88, 26.11], [-12.61, -7.15, 37.56], [-10.28, -7.62, 36.94], [-11.88, -9.56, 35.98], [-12.66, -7.11, 35.21], [-10.34, -7.59, 34.26], [-11.92, -9.53, 33.4], [-12.73, -7.07, 32.49], [-10.38, -7.56, 31.6], [-11.96, -9.5, 30.71], [-12.76, -7.05, 29.85], [-10.4, -7.5, 28.96], [-11.96, -9.51, 28.07], [-12.79, -7.07, 27.27], [-10.49, -7.43, 26.3]], "largest_force_eV_per_A": 0.048}, "run_times": ["structure search with the learned potential PET-MAD and D3 (290 atoms): 908 s on 16 vCPUs (AMD EPYC).", "r²SCAN+rVV10 potentials and edges of a bulk crystal in our DFT code (8 atoms): 8 s on 16 vCPUs (Intel Xeon).", "HSE06 band edges of a bulk crystal in our DFT code (8 atoms): 14 s on 16 vCPUs (Intel Xeon).", "r²SCAN+rVV10 relaxation of a slab in our DFT code, 5 runs (98 to 290 atoms): 69 to 4,087 s each on 16 vCPUs (AMD EPYC, Intel Xeon).", "r²SCAN+rVV10 single point of a slab in our DFT code, 2 runs (290 atoms): 544 to 653 s each on 60 vCPUs (AMD EPYC).", "r²SCAN+rVV10 single point of a slab in our DFT code, 3 runs (98 to 192 atoms): 230 to 278 s each on 16 vCPUs (AMD EPYC, Intel Xeon)."]}